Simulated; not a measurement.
{"series": "The size of Mg on a site of Zn in crystals with a gap, at the charge 0", "what_changes": "the host", "about": "These values are gathered from the members' own records, and the series may have further members that aren't given here. A pair of members is compared in the methods that have both. The methods disagree on it if two put it in opposite orders, each by more than any stated margin, and it's otherwise too close to tell if one is within that margin. Signs are counted likewise. A percentage is null where the mean size is within the margin. Agreement between methods doesn't show that they're right.", "quantities": [{"quantity": "the relaxation volume, in Å³", "methods_and_checks": ["Plane-wave PAW DFT, from supercells' stresses, with each method on its own lattice. Against measurements, and as a share of their mean size, HSE06 missed the volumes of 12 dopants in Si, Ge, GaAs and diamond by 20% on average, the pressure shifts of 16 levels in Si, Ge, GaAs and InP by 19%, and the traceless dipoles of 6 defects in Si and diamond by 26%, with every clear sign right. Most of those levels' shifts are largely the band's own. No other host was checked, and so no oxide or nitride."], "members": [{"member": "crystalline InGaZnO4 with Ga and Zn ordered", "HSE06": -0.8, "DD-r²SCAN": -0.6, "r²SCAN": -0.5}, {"member": "wurtzite ZnO", "HSE06": -0.3, "DD-r²SCAN": -0.1, "r²SCAN": 0.0}], "agreement": {"margin": 0.7, "all methods": {"on_each_member's_sign": {"agree": 0, "disagree": 0, "too_close_to_tell": 2}, "on_each_pair's_order": {"agree": 0, "disagree": 0, "too_close_to_tell": 1}}, "DD-r²SCAN against HSE06": {"on_each_member's_sign": {"agree": 0, "disagree": 0, "too_close_to_tell": 2}, "on_each_pair's_order": {"agree": 0, "disagree": 0, "too_close_to_tell": 1}, "mean_difference": 0.2, "mean_absolute_difference_as_percent_of_the_mean_size": null, "mean_absolute_difference_in_changes_between_members_as_percent_of_their_mean_size": null}, "r²SCAN against HSE06": {"on_each_member's_sign": {"agree": 0, "disagree": 0, "too_close_to_tell": 2}, "on_each_pair's_order": {"agree": 0, "disagree": 0, "too_close_to_tell": 1}, "mean_difference": 0.3, "mean_absolute_difference_as_percent_of_the_mean_size": null, "mean_absolute_difference_in_changes_between_members_as_percent_of_their_mean_size": null}}}]}